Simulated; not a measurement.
{"formula": "Ce2S5", "space_group": "P4_2/nmc", "property": "a calculation that gave no result", "of": {"calculation": "magnetocrystalline anisotropy", "settings": {"functional": "r2SCAN", "self-consistent": false}}, "method": {"name": "magnetocrystalline anisotropy, for the crystal as relaxed in r²SCAN", "program": "dft"}, "notes": ["The remaining notes are on the crystal's structure and ground state.", "r²SCAN leaves the 4f electron of trivalent Ce at the Fermi level, which can make an insulator a metal. A partly filled 4f shell has several states in r²SCAN, and a calculation can end in one that is up to 0.1 eV per atom above the lowest."], "caution": "The crystal's structure or ground state is in some doubt; see the notes after the results.", "structure": {"origin_choice": 2, "cell": {"a": 5.238, "c": 10.506}, "sites": [["Ce", "4d", 0.25, 0.25, 0.1504], ["S", "2a", 0.75, 0.25, 0.75], ["S", "8g", 0.25, 0.5224, 0.897]], "relaxed_in": "r²SCAN", "starting_structure": "a guess, made by putting other elements into another crystal's structure, and relaxing or resizing it with learned potentials"}, "ground_state": {"method": "r²SCAN", "program": "dft", "energy_above_hull_meV_per_atom": 43, "magnetic_order": "antiferromagnetic", "kind_of_order_is_decided_in_this_method": false}, "notes_on_the_results": {"notes": ["The anisotropy is not settled, since the spins' response to spin–orbit coupling could not be solved.", "The remaining notes are on the crystal's structure and ground state.", "The magnetic order is undecided, since the lowest states are too close to rank with confidence. Only some starts reach its moments, and DFT often gives such a metal moments that the real one lacks, so this one's may not be real."]}, "run_times": {"this_calculation": ["r²SCAN single point with force-theorem magnetic anisotropy, stopped by an error (14 atoms, 128 k-points, spin-polarised): 2.1 min on 16 vCPUs (Intel Xeon)."]}}